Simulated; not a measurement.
{"property": "local vibrational modes of a defect", "host": "orthorhombic Si₂N₂O", "formula": "Si2N2O", "defect": "C on a site of N", "symbol": "C_N", "charge": "+1", "space_group_of_the_host": "Cmc2_1", "series": ["Local modes of an atom on a site of N in orthorhombic Si₂N₂O", "Local modes of C_N in orthorhombic Si₂N₂O, by charge", "Local modes of C_N(+1) across hosts"], "method": "Every value is calculated by DFT, and not measured, in the plane-wave PAW program VASP 6.6.1, and is in the meta-GGA r²SCAN unless it's under another method's name. The cell has 80 sites, on the lattice of r²SCAN in our DFT code, with one mean-value k-point, a cutoff of 500 eV and the PAW files C_GW_new, N_GW_new, O_GW_new and Si. Its charge has a uniform background, and its forces no correction for that. Each run began with a rough one in PBEsol, from neutral atoms, whose mismatch in charge can set off a BRMIX warning there. The form and spin that it starts from were the lowest at this charge in HSE06, in a search of many sites, shapes and spins in our DFT code, on an earlier build, in which this charge is stable for some Fermi levels. That leaves out states whose carrier spreads into the host's bands. Such a search misses a lower form in about 4% of cases. r²SCAN relaxed that start, and moved the light atom (C#1) by ±0.02 Å along three axes. The other force constants began as the perfect supercell's in r²SCAN, with guessed springs for new bonds. Those that a local mode needs were then calculated, by further moves along it, until at least 95% of it lay along calculated moves. That analysis is by our own code. To compare methods, the screened hybrid HSE06 and the GGAs PBEsol and RPBE were each set to relax the defect in that cell, and to move one light atom there along its stiffest axis. All keep that one lattice. Each method's own would change its values. There is no dispersion term, spin–orbit coupling, temperature or zero-point expansion of the lattice.", "lab_check": "For modes of heavier atoms, r²SCAN passed a check against 45 measured lines in semiconductors, with none in an oxide. It found no mode for one. Its harmonic values of the rest were 2.0% off on average and 9% at worst, and its changes between defects in one host were 8% off, with the right sign in 269 of the 270 that were over 3%. HSE06 was about 2% off, and PBEsol and RPBE 3 to 4% too low. Over both H and heavier atoms, 45 isotope shifts were 4.6% off. Most of the measured lines were read in abstracts, reviews and tables, and no mode in a gap of the host's bands was among them.", "known_error": "In 95 defects in oxides, nitrides and other crystals with wide gaps, a cell of about twice this size changed local modes by 0.5% on average and 2.6% at most, but for one that relaxed otherwise. A 2×2×2 k-mesh changed those of about 120 defects by 0.2% on average and 3% at most. Harder PAW files at 950 eV changed 115 defects' modes by 0.5% on average and 7% at most. Moving every atom changed three defects' by at most 0.2%. A mode near a band's edge can count as local in one cell and not in another, and one can be missed if it's weakly localised, above all in a gap, or if it lies mostly on a displaced neighbour. Under 1,000 cm⁻¹ HSE06's values, which come from its forces, are now and then rough. ", "definitions": "A local mode here lies outside the perfect crystal's phonon bands (over 1% above their top, or in a gap and 2.5% clear of them), and has at least 30% of its kinetic energy on the light atoms and their neighbours. The defect's other atoms may have modes of their own, which are given apart, and only where they were calculated and lie over 2% above the bands. The point group is that of the atoms within about 3 Å of the defect, to 0.05 Å. Modes that it makes degenerate are given as one, at their mean, since the cell's shape and its k-points can split them, and can lower the point group too. Wavenumbers are harmonic unless they're called anharmonic, and are for each element's commonest isotope. Whether a mode shows in infrared absorption or Raman scattering isn't calculated. A light atom's force constants and own wavenumbers are with every other atom held, along its three principal axes, and aren't lines of a spectrum. Its quartiles are those of the wavenumbers among which its kinetic energy along that axis is shared once all atoms move. Inside the host's bands these are rough, since they rest mostly on the perfect crystal's force constants, and are no sharp lines. A small v is a vacancy.", "notes": ["In the search this charge was stable over less than 0.15 eV of Fermi levels in HSE06 and not stable in r²SCAN, so it may not occur in equilibrium."], "structure_in_r²SCAN": {"shape": "One C lies on a 3-fold site of N, with 3 Si at 1.83 to 1.84 Å.", "point_group": "C1", "atoms_Å": {"C#1": "0.000 0.000 0.000", "Si#2": "0.952 -1.337 -0.813", "Si#3": "-0.426 -0.188 1.775", "Si#4": "-0.501 1.569 -0.830"}, "largest_force_left_eV/Å": 0.004}, "electrons_in_r²SCAN": {"net_spin_μB": 0, "least_gap_within_one_spin_at_the_k_point_eV": 0.42, "energies_of_other_net_spins_above_it_unrelaxed_eV": {"2 μB": 0.33}}, "top_of_the_host's_phonon_bands_in_r²SCAN": "1209 cm⁻¹, from the force constants of a perfect cell of 160 sites. Those lack the long-range field of the longest longitudinal optical waves, which may lie higher, or in a gap. Without that field a gap among the optical bands can also close, and a mode in it then isn't listed.", "local_modes": "In r²SCAN none was found about C#1, whose motion is shared among the host's own modes, or only weakly localised.", "light_atoms_in_r²SCAN": [{"atom": "C#1", "neighbours_Å": {"Si#2": 1.831, "Si#3": 1.835, "Si#4": 1.845}, "principal_axes": [{"axis": "-0.50 0.67 0.55", "force_constant_eV/Å²": 33.1, "own_wavenumber_cm⁻¹": 866, "quartiles_cm⁻¹": [920, 940, 960]}, {"axis": "-0.09 0.59 -0.80", "force_constant_eV/Å²": 31.5, "own_wavenumber_cm⁻¹": 845, "quartiles_cm⁻¹": [890, 910, 940]}, {"axis": "0.86 0.45 0.23", "force_constant_eV/Å²": 9.73, "own_wavenumber_cm⁻¹": 470, "quartiles_cm⁻¹": [440, 480, 520]}]}], "own_wavenumber_of_C#1_along_its_stiffest_axis": {"by_method_cm⁻¹": {"r²SCAN": 866, "HSE06": 833, "PBEsol": 869, "RPBE": 862, "r²SCAN with harder PAW files at 950 eV": 863}, "methods'_range_as_%_of_their_mean": 4.2}, "bonds_by_method_Å": {"mean from C#1 to Si#2, Si#3 and Si#4": {"r²SCAN": 1.837, "HSE06": 1.859, "PBEsol": 1.829, "RPBE": 1.836, "r²SCAN with harder PAW files at 950 eV": 1.839}}, "host_crystal": {"primitive_cell_Å": ["0.0000 0.0000 4.8559", "4.4423 2.7505 0.0000", "-4.4423 2.7505 0.0000"], "supercell_matrices": {"80 sites": [[0, 2, 0], [1, -1, -2], [-2, 1, 0]]}}, "run_times": ["r²SCAN relaxation, force constants and local modes, in VASP, in the small cell (80 atoms): 962 s on 16 vCPUs (AMD EPYC).", "HSE06 relaxation and displacements, in VASP, in the small cell (80 atoms): 588 s on 32 vCPUs (Intel Xeon).", "PBEsol relaxation and displacements, in VASP, in the small cell (80 atoms): 291 s on 16 vCPUs (AMD EPYC).", "RPBE relaxation and displacements, in VASP, in the small cell (80 atoms): 256 s on 16 vCPUs (AMD EPYC).", "r²SCAN relaxation and displacements, in VASP, in the small cell, with harder PAW files at 950 eV (80 atoms): 2,654 s on 16 vCPUs (AMD EPYC).", "r²SCAN single point at another spin, in VASP, in the small cell (80 atoms): 139 s on 16 vCPUs (AMD EPYC)."]}